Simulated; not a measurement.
{"material": "Immm CsS(101) on P-3m1 GeSb₄Te₇(0001)", "family": "junctions of semiconductors and insulators", "design": {"substrate": "GeSb4Te7", "film": "CsS", "fit": 1}, "method": "Our DFT code. r²SCAN+rVV10 with PAW at 480 eV and a dipole correction, on two stoichiometric slabs that meet at one interface, in vacuum. A metal's slab is about 12 Å thick, and another's about 18 to 22 Å, or less in the densest crystals. The learned potential PET-MAD, with D3, thins the strained film, relaxes each slab's far face, and searches the placings of a few stored endings. It moves a magnetic metal, and some other magnets, only as a whole, and those thin as a usual metal does. For up to three pairs of endings, DFT then relaxes up to 6 Å on each side of the interface, with the rest of the film rigid, and the same atoms of each slab alone. The values are those of the pair with the highest work of separation less the cost of its two cuts, which is the potential's less what the bare slabs gain in DFT. Band edges are the unstrained bulk crystals' in HSE06, plus spin–orbit shifts from r²SCAN in VASP where an element is as heavy as Cu (in a magnet, only with Se, Br, Te or I). They are lined up by the atoms' potentials in each slab's middle, and followed to the interface along any field there. Where a metal's carriers enter r²SCAN's own bands, they are read just behind the relaxed atoms. The crystals were relaxed once beforehand in VASP's r²SCAN+rVV10, and PET-MAD ranked their faces.", "check_against_measurements": {"summary": "The valence offsets were compared with published measurements on 103 pairs, whatever face was measured, and the conduction offsets on 40, many of them derived from measured gaps. They were 0.91 and 0.93 eV off (root mean square). Half of the valence offsets were within 0.38 eV, but 19 missed by over 1 eV, and the worst by 3.9 eV. Sorted afterwards, those with a face that is said to be made neutral by a partly filled plane, or with a warning of a field, did no better than predicting no change, and those with a gap of over 6 eV were about 1.2 eV off. The work and the dipole are unchecked. About a fifth of the library was added after this comparison: most of its magnets, ordered alloys and semimetals, every crystal of over 24 atoms, and those with Pr, Nd or a noble gas.", "properties": {"valence offset": {"bar": "missed, with a mean error in a change of 0.92 eV, against a bar of 0.35 and 1.76 for predicting no change", "least_change_taken_as_resolved": "0.95 eV"}, "conduction offset": {"bar": "missed, with a mean error in a change of 0.70 eV, against a bar of 0.35 and 1.42 for predicting no change", "least_change_taken_as_resolved": "0.95 eV"}}}, "known_limit": "Our DFT code often warns that a k-mesh, which is shifted off Γ, lacks the crystal's symmetry. For 107 bulk crystals with that warning, the HSE06 gaps were within 0.1 eV of VASP's. Its effect on the slabs is untested.", "no_result": "The band edges of bulk GeSb₄Te₇ couldn't be calculated, so no DFT was run on the interface. The electrons did not reach self-consistency.", "run_times": ["structure search with the learned potential PET-MAD and D3 (144 atoms): 190 s on 16 vCPUs (AMD EPYC).", "r²SCAN+rVV10 potentials and edges of a bulk crystal in our DFT code, 2 runs (4 to 12 atoms): 5 to 17 s each on 16 vCPUs (AMD EPYC).", "HSE06 band edges of a bulk crystal in our DFT code, 2 runs (4 to 12 atoms): 7 to 36 s each on 16 vCPUs (AMD EPYC)."]}